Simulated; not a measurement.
{"formula": "PdAgSn2", "space_group": "P-3m1", "property": "orbital make-up of the electronic states", "method": {"name": "r²SCAN, with Löwdin's projections of the states", "program": "our DFT code", "known_error": "In our tests on 61 crystals, our DFT code and VASP agreed within 0.05 eV on a centre and 1 point on a share nine times in ten, but another choice of orbitals often changes a share by 10 to 60% of itself, and typically moves a centre by 0.1 eV, or by 0.3 for an early metal's d and 0.7 for a metal's p."}, "notes": ["Our DFT code projects the states on free atoms' orbitals, made orthogonal by Löwdin's method, and our own script averages over energy, so counts and shares are approximate.", "A shell's centre is the mean energy of the middle 80% of its filled states, over all its element's atoms, and its marks are the means around their 10% and 90% points. Its count includes its share of the bonds, so a formally empty shell has one too.", "Energies are from the Fermi level, and states are counted down to −12 eV, or −17 for Sn 5s and Sn 5p. A shell may have gaps between its marks, so its centre is a mean and needn't be a level. Weight in a distant band can pull a mark far out, and the centre too.", "Densities of states are of both spins, and are converged to about 5%, except beside narrow peaks and in dips. Those at the Fermi level are averaged over about 0.1 eV, so beside a steep edge they take in its tail.", "The rest of the states lies in shells that aren't named, such as most elements' outer s, or in no orbital, as between the atoms. Most metals' empty p shells aren't projected on, so their neighbours' counts and shares take in part of that weight.", "These states are calculated without spin–orbit coupling, which would split Sn 5p."], "values": {"filled_shells": {"Pd 4d": {"electrons_per_atom": 9.3, "centre_eV": -3.57, "lower_mark_eV": -5.4, "upper_mark_eV": -2.2}, "Ag 4d": {"electrons_per_atom": 9.8, "centre_eV": -5.24, "lower_mark_eV": -6.0, "upper_mark_eV": -3.9}, "Sn 5s": {"electrons_per_atom": 1.6, "centre_eV": -7.23, "lower_mark_eV": -9.3, "upper_mark_eV": -2.0}, "Sn 5p": {"electrons_per_atom": 2.6, "centre_eV": -2.95, "lower_mark_eV": -6.4, "upper_mark_eV": -0.5}}, "states_at_the_fermi_level_per_eV_per_atom": 0.34, "mean_states_per_eV_per_atom_in_ranges_from_the_fermi_level": {"−1.5 to 0 eV": 0.47, "−0.3 to 0 eV": 0.36, "0 to 0.3 eV": 0.34, "0 to 1.5 eV": 0.34}, "shares_at_the_fermi_level_percent": {"Sn 5p": 64, "Pd 4d": 12, "Sn 5s": 11, "Ag 4d": 5, "the rest": 8}, "states_at_the_fermi_level_per_eV_per_atom_of_its_element": {"Pd 4d": 0.17, "Ag 4d": 0.063, "Sn 5s": 0.076, "Sn 5p": 0.44}}, "structure": {"cell": {"a": 4.203, "c": 5.634}, "sites": [["Pd", "1a", 0, 0, 0], ["Ag", "1b", 0, 0, 0.5], ["Sn", "2d", "1/3", "2/3", 0.2228]], "relaxed_in": "r²SCAN", "starting_structure": "a guess, made by putting other elements into another crystal's structure, and relaxing or resizing it with learned potentials"}, "ground_state": {"method": "r²SCAN", "program": "our DFT code", "energy_above_hull_meV_per_atom": 45, "magnetic_order": "none"}, "notes_on_the_results": {"notes": ["Within 1.5 eV of the Fermi level the density of states, per eV and atom and averaged over about 0.1 eV, is highest (0.60) at −0.70 eV. Within 1.5 eV of the Fermi level it is lowest (0.32) at +1.45 eV."]}, "run_times": {"this_property": ["Our DFT code, r²SCAN single point with density of states (4 atoms, 700 k-points, 3,888-point k-mesh for the density of states): 25 s on 4 vCPUs (AMD EPYC)."]}}